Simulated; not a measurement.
{"material": "P6/mmm VB₂(10-12) on P4₂/mnm NiF₂(100)", "family": "metals on semiconductors and insulators", "design": {"substrate": "NiF2", "film": "VB2", "fit": 1}, "method": "One abrupt interface between two stoichiometric slabs in vacuum, at 0 K, with the film strained to the substrate. Indices are on the axes of each space group's standard setting. Each crystal was relaxed beforehand in r²SCAN+rVV10 in VASP. The learned potential PET-MAD ranked its faces and endings, and with D3 chose the arrangement, and but for magnetic metals and some other magnets set the film's thinning and inner displacements and each slab's far face, which DFT holds as they are. r²SCAN+rVV10 in our DFT code (PAW, 480 eV, dipole correction) relaxed up to 6 Å on each side of the interface, and the same atoms of each slab alone, for up to three pairs of endings. The values are those of the pair with the highest work of separation less the cost of its two cuts, which is the potential's less what the bare slabs gain in DFT. Band edges are those of the unstrained bulk crystals in HSE06, plus any spin–orbit shift from r²SCAN in VASP, lined up by the atoms' potentials in each slab's middle, and followed to the interface along any field there.", "check_against_measurements": {"summary": "The barriers were compared with published measurements on 249 pairs, whatever face was measured and with a pair's two barriers related by its measured gap, and were 0.45 eV off for electrons and 0.53 for holes (root mean square), with the largest misses on wide gaps. Their differences between two substrates under one metal beat predicting none, though for electrons only narrowly without the gaps of over 5 eV, but those between two metals on one substrate didn't: they were 0.44 eV off against 0.38, though 70% of those measured at 0.2 eV or more had the right sign. The works were compared with those of 62 pairs, mostly from liquid drops on ceramics or glass and then raised by 28% (the median by which the solid metals' calculated surface energies exceed their liquids' measured surface tensions), and were 0.76 J/m² too high on average, most of all on nitrides, SiC and diamond, and their differences were worse than predicting none (1.04 against 0.54 J/m²). The dipole is unchecked. Where two metals' barriers were calculated to differ by 0.65 eV or more, the measured difference was typically a third of that, so a ranking of metals is the calculation's, and may not hold in real contacts. The 25 electron barriers that were calculated at 0.6 eV or less, with 1.5 eV or more for holes, were 0.5 eV too low on average. About a fifth of the library was added after this comparison: most of its magnets, ordered alloys and semimetals, every crystal of over 24 atoms, and those with Pr, Nd or a noble gas. Eleven electron barriers with those metals, seven of them Cr's, were then 0.77 eV off, or 0.43 without Cr on BN, which was 2.2 eV too low. Three more were stopped unfinished.", "properties": {"electron barrier": {"bar": "missed, with an error in a change of substrate of 0.63 eV, against a bar of 0.40 and 1.31 for predicting no change", "least_change_taken_as_resolved": "0.65 eV"}, "hole barrier": {"bar": "missed, with an error in a change of substrate of 0.80 eV, against a bar of 0.40 and 1.71 for predicting no change", "least_change_taken_as_resolved": "0.8 eV"}}, "failed": {"a barrier's change between two metals on one substrate": "an error of 0.44 eV, against a bar of 0.40 and 0.38 for predicting no change", "work of separation": "an error in a change of 1.04 J/m², against a bar of 0.45 and 0.54 for predicting no change"}}, "known_limit": "Against measurements of liquid metals on crystals with a gap, this method's works of separation did worse than predicting no change. They are those of ideal, clean faces, and can be many times the measured ones, above all on diamond, SiC and nitrides.", "warnings": ["HSE06 can miss a magnet's gap by over 1 eV. It makes those of iron(III)'s and chromium(III)'s oxides too wide, and those of manganese(II)'s compounds too narrow.", "Nothing tests how far the two crystals would react in time, or whether this interface could be grown. Other faces, endings or oxygen contents can give very different values."], "substrate": {"formula": "NiF2", "space_group": "P4_2/mnm", "lattice_lengths_A": [4.618, 4.618, 3.058], "face": "(100)", "cells_in_the_ending": 1, "outer_planes_before_relaxing": "F, Ni at 0.9 Å, F at 1.8 Å, F at 2.3 Å", "on_the_relaxed_bare_face": "each element's outermost atom lies at a depth of 0.0 Å for F and 0.9 Å for Ni", "space_group_note": "The group is that without the spins. The cell was relaxed in a magnetic order of lower symmetry.", "hse06_gap_eV": 5.99, "r2scan_rvv10_gap_without_spin_orbit_coupling_eV": 3.04, "spin_orbit_coupling_included": false, "bare_ionisation_energy_eV": 9.45, "bare_electron_affinity_eV": 3.46}, "film": {"formula": "VB2", "space_group": "P6/mmm", "lattice_lengths_A": [2.986, 2.986, 3.008], "face": "(10-12)", "cells_in_the_ending": 1, "outer_planes_before_relaxing": "V, B at 0.4 Å, B at 0.9 Å, V at 1.3 Å", "on_the_relaxed_bare_face": "each element's outermost atom lies at a depth of 0.0 Å for V and 0.3 Å for B", "note": "The lattice lengths are the unstrained crystal's, and the bare levels the strained film's.", "bare_work_function_eV": 3.87}, "fit": "3 cells of VB₂(10-12) on 4 of NiF₂(100), with [10-1-1] along [001], in 56.5 Å² and 168 atoms; the film is strained by +3.1% and +2.2% in the plane and −0.6% along its normal", "values": {"electron_barrier_eV": 2.32, "hole_barrier_eV": 3.67, "work_of_separation_J_per_m2": 1.31, "shortest_distance_across_A": 1.93, "interface_dipole_eV": -1.91}, "standard_errors": {}, "definitions": {"electron_barrier_eV": "The substrate's conduction edge less the Fermi level.", "hole_barrier_eV": "The Fermi level less the substrate's valence edge.", "work_of_separation_J_per_m2": "The energy to part the interface into two relaxed slabs, with the film still strained.", "shortest_distance_across_A": "The shortest distance between an atom of the substrate and one of the film.", "interface_dipole_eV": "How far joining raises the film's levels against the substrate's, from where a common vacuum level puts them."}, "search": ["the learned potential PET-MAD, with D3's dispersion, relaxed 32 placings of 2 pairs of endings, and has a work of separation of 0.81 J/m² for this one", "NiF₂ ends, before relaxing and in one cell of its face, in F, Ni at 0.9 Å, F at 1.8 Å, F at 2.3 Å", "VB₂ ends, before relaxing and in one cell of its face, in V, B at 0.4 Å, B at 0.9 Å, V at 1.3 Å", "the potential has no spin, and was given Mg in place of Ni"], "other_endings": ["in the same DFT with VB₂ ending in B, B at 0.4 Å, V at 0.9 Å, B at 1.3 Å, which ranks 0.72 J/m² behind: electron barrier 2.65 eV, hole barrier 3.34 eV, dipole −1.03 eV and work of separation 0.58 J/m², with a bare work function of 5.08 eV for VB₂ and V–F nearest across (its joined cell's furthest atom, of F, moved 0.54 Å)"], "bonding": "shortest distance across 1.93 Å (V–F, the film's atom first); contacts within 1.17 times their covalent radii and 0.7 Å of both atoms' shortest: V–F 5.3 per nm² at 1.93–2.34 Å", "magnetism": ["bulk NiF₂ is antiferromagnetic, with 1.7 µB on Ni, which came lowest from 7 collinear starts in VASP's r²SCAN before it was relaxed, by 14 meV for each magnetic atom; longer and non-collinear orders weren't tried, and the real crystal's may differ", "in our DFT code's spheres, which differ from VASP's, its magnetic atoms nearest the interface have 1.5 to 1.6 µB on Ni, against 1.7 µB on Ni at the bare face; inside the slab they have 1.7 µB on Ni", "NiF₂'s cells are counted as magnetic ones, and its slab's moments needn't cancel", "with spins started as in the bulk, the joined cell has −6.3 µB, and its parts 0.0"], "moments_of_the_structures_atoms_bohr_magnetons": [-0.09, -1.67, -0.02, 0.02, 1.69, 0.04, -0.04, -1.7, -0.04, 0.04, 1.7, 0.04, -0.04, -1.7, -0.03, 0.03, 1.7, 0.04, -0.03, -1.7, -0.04, 0.04, 1.53, 0.07, -0.09, -1.67, -0.02, 0.02, 1.69, 0.04, -0.04, -1.7, -0.04, 0.04, 1.7, 0.04, -0.04, -1.7, -0.03, 0.03, 1.7, 0.04, -0.04, -1.7, -0.04, 0.03, 1.58, 0.07, -0.09, -1.67, -0.02, 0.02, 1.69, 0.04, -0.04, -1.7, -0.04, 0.04, 1.7, 0.04, -0.04, -1.7, -0.03, 0.03, 1.7, 0.03, -0.03, -1.7, -0.04, 0.01, 1.54, 0.02, -0.09, -1.67, -0.02, 0.02, 1.69, 0.04, -0.04, -1.7, -0.04, 0.04, 1.7, 0.04, -0.04, -1.7, -0.03, 0.03, 1.7, 0.03, -0.04, -1.7, -0.04, 0.01, 1.55, 0.03, -0.0, 0.0, 0.0, -0.0, -0.0, -0.03, -0.0, 0.0, -0.02, -0.0, 0.0, 0.03, -0.0, 0.0, 0.0, 0.0, 0.01, -0.04, 0.01, 0.01, -0.19, 0.02, 0.04, -1.03, -0.01, 0.0, -0.0, -0.0, 0.0, 0.0, -0.0, 0.0, -0.01, -0.0, 0.0, -0.04, -0.0, 0.0, 0.0, 0.0, 0.0, 0.0, 0.01, 0.02, -0.2, 0.03, 0.02, -0.75, -0.0, 0.0, 0.0, -0.0, -0.0, -0.0, -0.0, 0.0, 0.01, -0.0, 0.0, -0.04, 0.0, 0.0, 0.03, 0.0, 0.01, -0.01, 0.01, 0.02, -0.34, 0.02, 0.04, -1.31], "structure": {"cell_A": [[6.116, 0.0, 0.0], [0.0, 9.237, 0.0], [0.0, 0.0, 43.2]], "symbols": "F Ni F F Ni F F Ni F F Ni F F Ni F F Ni F F Ni F F Ni F F Ni F F Ni F F Ni F F Ni F F Ni F F Ni F F Ni F F Ni F F Ni F F Ni F F Ni F F Ni F F Ni F F Ni F F Ni F F Ni F F Ni F F Ni F F Ni F F Ni F F Ni F F Ni F F Ni F F Ni F B B V B B V B B V B B V B B V B B V B B V B B V B B V B B V B B V B B V B B V B B V B B V B B V B B V B B V B B V B B V B B V B B V B B V B B V", "substrate_atoms": 96, "positions_from_the_learned_potential_A": [[6.11, 1.66, 6.9], [1.53, 2.25, 7.87], [6.11, 3.32, 8.72], [1.53, 0.94, 9.31], [6.11, 4.62, 10.19], [1.53, 3.7, 11.08], [0.0, 1.39, 11.59], [1.53, 2.31, 12.48], [0.0, 3.22, 13.39], [1.53, 0.91, 13.88], [0.0, 4.62, 14.79], [1.53, 3.71, 15.7], [0.0, 1.4, 16.19], [1.53, 2.31, 17.1], [0.0, 3.22, 18.01], [1.53, 0.91, 18.5], [0.0, 4.62, 19.41], [1.53, 3.71, 20.28], [0.01, 1.38, 20.84], [1.52, 2.39, 21.68], [6.08, 3.34, 22.5], [1.5, 1.1, 23.15], [0.06, 9.23, 23.97], [1.52, 3.54, 24.68], [6.11, 6.28, 6.9], [1.53, 6.87, 7.87], [6.11, 7.94, 8.72], [1.53, 5.56, 9.31], [6.11, 0.0, 10.19], [1.53, 8.31, 11.08], [0.0, 6.01, 11.59], [1.53, 6.93, 12.48], [0.0, 7.84, 13.39], [1.53, 5.53, 13.88], [0.0, 9.24, 14.79], [1.53, 8.33, 15.7], [0.0, 6.02, 16.19], [1.53, 6.93, 17.1], [0.0, 7.84, 18.01], [1.53, 5.53, 18.5], [0.0, 0.0, 19.41], [1.52, 8.3, 20.34], [0.0, 5.94, 20.9], [1.53, 6.9, 21.74], [6.08, 7.86, 22.61], [1.52, 5.66, 23.31], [0.02, 4.52, 24.06], [1.62, 8.43, 24.71], [3.06, 1.66, 6.9], [4.59, 2.25, 7.87], [3.06, 3.32, 8.72], [4.59, 0.94, 9.31], [3.06, 4.62, 10.19], [4.59, 3.7, 11.08], [3.06, 1.39, 11.59], [4.59, 2.31, 12.48], [3.06, 3.22, 13.39], [4.59, 0.91, 13.88], [3.06, 4.62, 14.79], [4.59, 3.71, 15.7], [3.06, 1.4, 16.19], [4.59, 2.31, 17.1], [3.06, 3.22, 18.01], [4.59, 0.91, 18.5], [3.06, 4.62, 19.41], [4.58, 3.7, 20.27], [3.05, 1.36, 20.87], [4.59, 2.35, 21.65], [3.09, 3.33, 22.52], [4.62, 1.04, 23.16], [3.03, 0.04, 23.79], [4.56, 3.41, 24.76], [3.06, 6.28, 6.9], [4.59, 6.87, 7.87], [3.06, 7.94, 8.72], [4.59, 5.56, 9.31], [3.06, 0.0, 10.19], [4.59, 8.31, 11.08], [3.06, 6.01, 11.59], [4.59, 6.93, 12.48], [3.06, 7.84, 13.39], [4.59, 5.53, 13.88], [3.06, 9.24, 14.79], [4.59, 8.33, 15.7], [3.06, 6.02, 16.19], [4.59, 6.93, 17.1], [3.06, 7.84, 18.01], [4.59, 5.53, 18.5], [3.06, 0.0, 19.41], [4.59, 8.3, 20.32], [3.06, 5.93, 20.9], [4.59, 6.88, 21.71], [3.1, 7.86, 22.53], [4.58, 5.64, 23.43], [3.02, 4.53, 24.1], [4.5, 8.64, 24.93], [2.21, 3.23, 36.3], [3.02, 1.69, 36.08], [0.88, 1.69, 35.54], [4.62, 1.69, 35.37], [5.36, 0.16, 34.93], [3.08, 3.23, 34.32], [0.74, 3.23, 33.92], [1.52, 1.7, 33.48], [5.34, 1.7, 33.07], [3.06, 1.7, 32.64], [3.81, 0.16, 32.22], [1.5, 3.24, 31.79], [5.31, 3.24, 31.36], [6.05, 1.7, 30.93], [3.77, 1.7, 30.5], [1.45, 1.7, 30.06], [2.21, 0.16, 29.64], [6.03, 3.24, 29.26], [3.72, 3.24, 28.73], [4.47, 1.7, 28.28], [2.14, 1.7, 28.01], [6.08, 1.7, 27.31], [0.68, 0.16, 27.13], [4.65, 0.11, 26.82], [2.21, 6.31, 36.3], [3.02, 4.77, 36.08], [0.88, 4.77, 35.54], [4.62, 4.77, 35.37], [5.36, 3.23, 34.93], [3.08, 6.31, 34.32], [0.74, 6.31, 33.92], [1.52, 4.77, 33.48], [5.34, 4.77, 33.07], [3.06, 4.77, 32.64], [3.81, 3.24, 32.22], [1.5, 6.32, 31.79], [5.31, 6.31, 31.36], [6.06, 4.77, 30.93], [3.77, 4.78, 30.49], [1.46, 4.77, 30.05], [2.21, 3.24, 29.63], [6.05, 6.31, 29.26], [3.73, 6.31, 28.74], [4.49, 4.78, 28.31], [2.18, 4.78, 27.97], [6.11, 4.78, 27.28], [0.69, 3.23, 27.15], [4.63, 3.28, 26.76], [2.21, 0.15, 36.3], [3.02, 7.85, 36.08], [0.88, 7.85, 35.54], [4.62, 7.85, 35.37], [5.36, 6.31, 34.93], [3.08, 0.16, 34.32], [0.74, 0.16, 33.92], [1.52, 7.85, 33.48], [5.34, 7.85, 33.07], [3.06, 7.85, 32.64], [3.81, 6.31, 32.22], [1.5, 0.16, 31.79], [5.31, 0.16, 31.36], [6.06, 7.85, 30.93], [3.77, 7.85, 30.5], [1.46, 7.86, 30.06], [2.21, 6.31, 29.63], [6.04, 0.16, 29.26], [3.72, 0.16, 28.74], [4.49, 7.85, 28.32], [2.16, 7.85, 28.01], [0.0, 7.85, 27.36], [0.69, 6.32, 27.09], [4.62, 6.31, 26.82]], "relaxed_positions_A": [[6.11, 1.66, 6.9], [1.53, 2.25, 7.87], [6.11, 3.32, 8.72], [1.53, 0.94, 9.31], [6.11, 4.62, 10.19], [1.53, 3.7, 11.08], [0.0, 1.39, 11.59], [1.53, 2.31, 12.48], [0.0, 3.22, 13.39], [1.53, 0.91, 13.88], [0.0, 4.62, 14.79], [1.53, 3.71, 15.7], [0.0, 1.4, 16.19], [1.53, 2.31, 17.1], [0.0, 3.22, 18.01], [1.53, 0.91, 18.5], [0.0, 4.62, 19.41], [1.53, 3.66, 20.28], [-0.01, 1.34, 20.89], [1.52, 2.33, 21.76], [6.1, 3.34, 22.54], [1.51, 1.08, 23.33], [0.03, 9.19, 24.15], [1.54, 3.64, 24.77], [6.11, 6.28, 6.9], [1.53, 6.87, 7.87], [6.11, 7.94, 8.72], [1.53, 5.56, 9.31], [6.11, 0.0, 10.19], [1.53, 8.31, 11.08], [0.0, 6.01, 11.59], [1.53, 6.93, 12.48], [0.0, 7.84, 13.39], [1.53, 5.53, 13.88], [0.0, 9.24, 14.79], [1.53, 8.33, 15.7], [0.0, 6.02, 16.19], [1.53, 6.93, 17.1], [0.0, 7.84, 18.01], [1.53, 5.53, 18.5], [0.0, 0.0, 19.41], [1.53, 8.28, 20.29], [-0.0, 5.97, 20.9], [1.53, 6.95, 21.77], [6.09, 7.93, 22.57], [1.52, 5.71, 23.33], [0.02, 4.62, 24.09], [1.58, 8.22, 24.78], [3.06, 1.66, 6.9], [4.59, 2.25, 7.87], [3.06, 3.32, 8.72], [4.59, 0.94, 9.31], [3.06, 4.62, 10.19], [4.59, 3.7, 11.08], [3.06, 1.39, 11.59], [4.59, 2.31, 12.48], [3.06, 3.22, 13.39], [4.59, 0.91, 13.88], [3.06, 4.62, 14.79], [4.59, 3.71, 15.7], [3.06, 1.4, 16.19], [4.59, 2.31, 17.1], [3.06, 3.22, 18.01], [4.59, 0.91, 18.5], [3.06, 4.62, 19.41], [4.59, 3.66, 20.28], [3.06, 1.33, 20.9], [4.59, 2.31, 21.76], [3.06, 3.33, 22.53], [4.61, 0.98, 23.35], [3.03, 0.01, 24.07], [4.55, 3.43, 24.72], [3.06, 6.28, 6.9], [4.59, 6.87, 7.87], [3.06, 7.94, 8.72], [4.59, 5.56, 9.31], [3.06, 0.0, 10.19], [4.59, 8.31, 11.08], [3.06, 6.01, 11.59], [4.59, 6.93, 12.48], [3.06, 7.84, 13.39], [4.59, 5.53, 13.88], [3.06, 9.24, 14.79], [4.59, 8.33, 15.7], [3.06, 6.02, 16.19], [4.59, 6.93, 17.1], [3.06, 7.84, 18.01], [4.59, 5.53, 18.5], [3.06, 0.0, 19.41], [4.59, 8.28, 20.28], [3.06, 5.96, 20.9], [4.59, 6.93, 21.75], [3.08, 7.93, 22.55], [4.59, 5.67, 23.38], [3.04, 4.62, 24.09], [4.49, 8.13, 25.01], [2.16, 3.26, 36.21], [2.98, 1.72, 35.99], [0.84, 1.72, 35.45], [4.58, 1.72, 35.28], [5.32, 0.18, 34.84], [3.04, 3.26, 34.22], [0.7, 3.26, 33.83], [1.48, 1.72, 33.39], [5.29, 1.72, 32.98], [3.01, 1.72, 32.55], [3.77, 0.18, 32.13], [1.45, 3.26, 31.7], [5.29, 3.26, 31.27], [6.04, 1.73, 30.85], [3.75, 1.72, 30.41], [1.44, 1.73, 29.98], [2.21, 0.19, 29.56], [6.02, 3.27, 29.18], [3.72, 3.27, 28.64], [4.48, 1.73, 28.18], [2.14, 1.71, 27.93], [6.13, 1.73, 27.2], [0.72, 0.19, 27.02], [4.68, 0.14, 26.63], [2.16, 6.34, 36.21], [2.98, 4.8, 35.99], [0.84, 4.8, 35.45], [4.58, 4.8, 35.28], [5.32, 3.26, 34.84], [3.04, 6.34, 34.22], [0.7, 6.34, 33.83], [1.48, 4.8, 33.39], [5.29, 4.8, 32.98], [3.01, 4.8, 32.55], [3.77, 3.26, 32.13], [1.45, 6.34, 31.7], [5.29, 6.34, 31.26], [6.04, 4.8, 30.85], [3.76, 4.81, 30.4], [1.44, 4.8, 29.98], [2.21, 3.26, 29.55], [6.02, 6.34, 29.17], [3.74, 6.34, 28.63], [4.49, 4.81, 28.17], [2.14, 4.81, 27.93], [6.13, 4.82, 27.18], [0.71, 3.26, 27.06], [4.68, 3.28, 26.64], [2.16, 0.18, 36.21], [2.98, 7.88, 35.99], [0.84, 7.88, 35.45], [4.58, 7.88, 35.28], [5.32, 6.34, 34.84], [3.04, 0.18, 34.22], [0.7, 0.18, 33.83], [1.48, 7.88, 33.39], [5.29, 7.88, 32.98], [3.01, 7.88, 32.55], [3.77, 6.34, 32.13], [1.45, 0.19, 31.7], [5.29, 0.18, 31.27], [6.04, 7.88, 30.85], [3.76, 7.88, 30.41], [1.45, 7.88, 29.99], [2.21, 6.34, 29.55], [6.02, 0.19, 29.17], [3.74, 0.19, 28.64], [4.5, 7.88, 28.22], [2.17, 7.88, 27.95], [0.05, 7.88, 27.31], [0.73, 6.35, 27.02], [4.67, 6.4, 26.58]], "largest_force_eV_per_A": 0.065}, "run_times": ["structure search with the learned potential PET-MAD and D3 (168 atoms): 439 s on 16 vCPUs (AMD EPYC).", "r²SCAN+rVV10 potentials and edges of a bulk crystal in our DFT code (6 atoms): 6 s on 16 vCPUs (AMD EPYC).", "HSE06 band edges of a bulk crystal in our DFT code (6 atoms): 16 s on 16 vCPUs (Intel Xeon).", "r²SCAN+rVV10 relaxation of a slab in our DFT code, 7 runs (72 to 168 atoms): 74 to 3,972 s each on 16 vCPUs (AMD EPYC, Intel Xeon).", "r²SCAN+rVV10 single point of a slab in our DFT code (168 atoms): 593 s on 60 vCPUs (Intel Xeon).", "r²SCAN+rVV10 single point of a slab in our DFT code, 3 runs (72 to 96 atoms): 60 to 459 s each on 16 vCPUs (Intel Xeon).", "r²SCAN+rVV10 single point of a slab in our DFT code (168 atoms): 10,350 s on 60 vCPUs (Intel Xeon)."]}